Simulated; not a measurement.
{"series": "Pairs of C on a site of O with a defect on a site of Ga in β-Ga2O3, at the charge +1", "what_changes": "the partner", "about": "These values are gathered from the members' own records, and the series may have further members that aren't given here. A pair of members is compared in the methods that have both. The methods disagree on it if two put it in opposite orders, each by more than any stated margin, and it's otherwise too close to tell if one is within that margin. Signs are counted likewise. A percentage is null where the mean size is within the margin. Agreement between methods doesn't show that they're right.", "quantities": [{"quantity": "the relaxation volume with the Fermi level tied to the conduction band's edge, in Å³", "methods_and_checks": ["Plane-wave PAW DFT, from supercells' stresses, with each method on its own lattice. Against measurements, and as a share of their mean size, HSE06 missed the volumes of 12 dopants in Si, Ge, GaAs and diamond by 20% on average, the pressure shifts of 16 levels in Si, Ge, GaAs and InP by 19%, and the traceless dipoles of 6 defects in Si and diamond by 26%, with every clear sign right. Most of those levels' shifts are largely the band's own. No other host was checked, and so no oxide or nitride."], "members": [{"member": "Be on a site of Ga", "HSE06": 11.5, "DD-r²SCAN": 10.8, "r²SCAN": 10.8}, {"member": "Fe on a site of Ga", "HSE06": 13.4, "DD-r²SCAN": 13.6, "r²SCAN": 12.0}, {"member": "Ge on a site of Ga", "HSE06": 11.4, "DD-r²SCAN": 11.2, "r²SCAN": 11.3}, {"member": "Hf on a site of Ga", "note": "In the search this pair lay above its separated parts at every Fermi level, so it isn't bound, and would last only while they can't move.", "HSE06": 19.2, "DD-r²SCAN": 19.1, "r²SCAN": 18.7}, {"member": "Si on a site of Ga", "note": "In the search this pair lay above its separated parts at every Fermi level, so it isn't bound, and would last only while they can't move.", "HSE06": 7.6, "DD-r²SCAN": 7.6, "r²SCAN": 7.5}, {"member": "Sn on a site of Ga", "HSE06": 18.6, "DD-r²SCAN": 18.3, "r²SCAN": 18.5}, {"member": "Ti on a site of Ga", "HSE06": 13.0, "DD-r²SCAN": 13.2, "r²SCAN": 13.1}, {"member": "Zr on a site of Ga", "note": "In the search this pair lay above its separated parts at every Fermi level, so it isn't bound, and would last only while they can't move.", "HSE06": 19.0, "DD-r²SCAN": 19.0, "r²SCAN": 18.8}], "agreement": {"margin": 0.7, "all methods": {"on_each_member's_sign": {"agree": 8, "disagree": 0}, "on_each_pair's_order": {"agree": 22, "disagree": 0, "too_close_to_tell": 6}}, "DD-r²SCAN against HSE06": {"on_each_member's_sign": {"agree": 8, "disagree": 0}, "on_each_pair's_order": {"agree": 23, "disagree": 0, "too_close_to_tell": 5}, "mean_difference": -0.113, "mean_absolute_difference_as_percent_of_the_mean_size": 1.5, "mean_absolute_difference_in_changes_between_members_as_percent_of_their_mean_size": 6.7}, "r²SCAN against HSE06": {"on_each_member's_sign": {"agree": 8, "disagree": 0}, "on_each_pair's_order": {"agree": 22, "disagree": 0, "too_close_to_tell": 6}, "mean_difference": -0.375, "mean_absolute_difference_as_percent_of_the_mean_size": 2.8, "mean_absolute_difference_in_changes_between_members_as_percent_of_their_mean_size": 10.5}}}]}